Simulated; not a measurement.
{"formula": "BeS", "space_group": "P6_3mc", "property": "band gap", "method": {"name": "HSE06, without phonons or spin–orbit coupling, but for the values that name the coupling", "program": "dft"}, "values": {"band_gap_eV": 4.2, "gap_type": "indirect", "valence_top_at": "Γ", "conduction_bottom_at": "M", "least_direct_gap_eV": 5.32, "least_direct_gap_at": "M", "band_gap_with_spin_orbit_eV": 4.17}, "measured": ["Measured on BeS (F-43m): band gap 5.5 eV."], "structure": {"cell": {"a": 3.442, "c": 39.384}, "sites": [["Be", "2a", 0, 0, 0], ["Be", "2a", 0, 0, 0.2141], ["Be", "2b", "1/3", "2/3", 0.0714], ["Be", "2b", "1/3", "2/3", 0.2855], ["Be", "2b", "1/3", "2/3", 0.4286], ["Be", "2b", "1/3", "2/3", 0.6427], ["Be", "2b", "1/3", "2/3", 0.857], ["S", "2a", 0, 0, 0.0535], ["S", "2a", 0, 0, 0.2676], ["S", "2b", "1/3", "2/3", 0.1249], ["S", "2b", "1/3", "2/3", 0.339], ["S", "2b", "1/3", "2/3", 0.4822], ["S", "2b", "1/3", "2/3", 0.6963], ["S", "2b", "1/3", "2/3", 0.9107]], "relaxed_in": "r²SCAN", "starting_structure": "a guess, made by putting other elements into another crystal's structure, and relaxing or resizing it with learned potentials"}, "ground_state": {"method": "r²SCAN", "program": "dft", "energy_above_hull_meV_per_atom": 0, "band_gap_eV": 3.7, "magnetic_order": "none"}, "notes_on_the_results": {"notes": ["The gap with spin–orbit coupling is HSE06's, less the 0.03 eV that the coupling takes from the gap in r²SCAN on this structure."], "on_the_method": {"known_error": "In our tests on crystals other than halides to which it gave 4 to 6 eV, HSE06 missed 14 measured band gaps by 0.4 eV on average, nearly always too narrow, and 28 edges of absorption by as much, either way."}}, "run_times": {"this_property": ["HSE06 single point (28 atoms, 36 k-points): 31 s on 16 vCPUs (AMD EPYC).", "r²SCAN+SOC single point with band energies (28 atoms, 49 k-points, with a search for the band edges): 3.0 min on 16 vCPUs (AMD EPYC).", "Together these used 56 vCPU-minutes.", "Of these, the runs added for a study of the band edges with spin–orbit coupling used 47 vCPU-minutes."]}}